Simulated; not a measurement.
{"material": "I4/mmm Ba₂ZnN₂(110) on C2/c Nb₂O₅(100)", "family": "junctions of semiconductors and insulators", "design": {"substrate": "Nb2O5", "film": "Ba2ZnN2", "fit": 1}, "method": "One abrupt interface between two stoichiometric slabs in vacuum, at 0 K, with the film strained to the substrate. Indices are on the axes of each space group's standard setting. Each crystal was relaxed beforehand in r²SCAN+rVV10 in VASP. The learned potential PET-MAD ranked its faces and endings, and with D3 chose the arrangement, and but for magnetic metals and some other magnets set the film's thinning and inner displacements and each slab's far face, which DFT holds as they are. r²SCAN+rVV10 in our DFT code (PAW, 480 eV, dipole correction) relaxed up to 6 Å on each side of the interface, and the same atoms of each slab alone, for up to three pairs of endings. The values are those of the pair with the highest work of separation less the cost of its two cuts, which is the potential's less what the bare slabs gain in DFT. Band edges are those of the unstrained bulk crystals in HSE06, plus any spin–orbit shift from r²SCAN in VASP, lined up by the atoms' potentials in each slab's middle, and followed to the interface along any field there.", "check_against_measurements": {"summary": "The valence offsets were compared with published measurements on 103 pairs, whatever face was measured, and the conduction offsets on 40, many of them derived from measured gaps. They were 0.91 and 0.93 eV off (root mean square). Half of the valence offsets were within 0.38 eV, but 19 missed by over 1 eV, and the worst by 3.9 eV. Sorted afterwards, those with a face that is said to be made neutral by a partly filled plane, or with a warning of a field, did no better than predicting no change, and those with a gap of over 6 eV were about 1.2 eV off. The work and the dipole are unchecked. About a fifth of the library was added after this comparison: most of its magnets, ordered alloys and semimetals, every crystal of over 24 atoms, and those with Pr, Nd or a noble gas.", "properties": {"valence offset": {"bar": "missed, with a mean error in a change of 0.92 eV, against a bar of 0.35 and 1.76 for predicting no change", "least_change_taken_as_resolved": "0.95 eV"}, "conduction offset": {"bar": "missed, with a mean error in a change of 0.70 eV, against a bar of 0.35 and 1.42 for predicting no change", "least_change_taken_as_resolved": "0.95 eV"}}}, "known_limit": "Our DFT code often warns that a k-mesh, which is shifted off Γ, lacks the crystal's symmetry. For 107 bulk crystals with that warning, the HSE06 gaps were within 0.1 eV of VASP's. Its effect on the slabs is untested.", "warnings": ["Nothing tests how far the two crystals would react in time, or whether this interface could be grown. Other faces, endings or oxygen contents can give very different values."], "caution": "Some of these results are doubtful; see the notes after them.", "substrate": {"formula": "Nb2O5", "space_group": "C2/c", "lattice_lengths_A": [12.77, 4.868, 5.545], "face": "(100)", "cells_in_the_ending": 1, "outer_planes_before_relaxing": "O₂, Nb₂ at 0.8 Å, O₂ at 1.2 Å, O₂ at 2.5 Å", "on_the_relaxed_bare_face": "each element's outermost atom lies at a depth of 0.0 Å for O and 0.8 Å for Nb", "hse06_gap_eV": 4.11, "r2scan_rvv10_gap_without_spin_orbit_coupling_eV": 3.09, "spin_orbit_coupling_included": true, "bare_ionisation_energy_eV": 8.79, "bare_electron_affinity_eV": 4.69}, "film": {"formula": "Ba2ZnN2", "space_group": "I4/mmm", "lattice_lengths_A": [4.146, 4.146, 12.914], "face": "(110)", "cells_in_the_ending": 1, "outer_planes_before_relaxing": "Ba₂ZnN₂, Ba₂ZnN₂ at 2.9 Å", "on_the_relaxed_bare_face": "each element's outermost atom lies at a depth of 0.0 Å for Ba, 0.0 Å for Zn and 0.1 Å for N", "note": "The lattice lengths are the unstrained crystal's, and the bare levels the strained film's.", "hse06_gap_eV": 1.18, "r2scan_rvv10_gap_without_spin_orbit_coupling_eV": 0.67, "spin_orbit_coupling_included": true, "bare_ionisation_energy_eV": 3.49, "bare_electron_affinity_eV": 2.3}, "fit": "2 cells of Ba₂ZnN₂(110) on 3 of Nb₂O₅(100), with [1-1-1] along [011], in 81.0 Å² and 206 atoms; the film is strained by +4.2% and +2.7% in the plane and −2.5% along its normal", "values": {"valence_offset_eV": 3.04, "conduction_offset_eV": 0.12, "work_of_separation_J_per_m2": 1.59, "shortest_distance_across_A": 1.89, "interface_dipole_eV": -2.27, "alignment": "between types I and II, as the two conduction edges are nearly level"}, "standard_errors": {}, "definitions": {"valence_offset_eV": "The film's valence edge less the substrate's.", "conduction_offset_eV": "The film's conduction edge less the substrate's.", "work_of_separation_J_per_m2": "The energy to part the interface into two relaxed slabs, with the film still strained.", "shortest_distance_across_A": "The shortest distance between an atom of the substrate and one of the film.", "interface_dipole_eV": "How far joining raises the film's levels against the substrate's, from where a common vacuum level puts them."}, "search": ["the learned potential PET-MAD, with D3's dispersion, relaxed 32 placings, and has a work of separation of 1.60 J/m² for this one", "Nb₂O₅ ends, before relaxing and in one cell of its face, in O₂, Nb₂ at 0.8 Å, O₂ at 1.2 Å, O₂ at 2.5 Å", "Ba₂ZnN₂ ends, before relaxing and in one cell of its face, in Ba₂ZnN₂, Ba₂ZnN₂ at 2.9 Å"], "other_endings": [], "bonding": "shortest distance across 1.89 Å (N–Nb, the film's atom first); contacts within 1.17 times their covalent radii and 0.7 Å of both atoms' shortest: N–Nb 2.5 per nm² at 1.89–1.94 Å, Zn–O 1.2 per nm² at 2.12 Å, Ba–O 13.6 per nm² at 2.52–3.14 Å", "structure": {"cell_A": [[4.868, 5.545, 0.0], [-9.736, 5.545, 0.0], [0.0, 0.0, 53.76]], "symbols": "O O Nb Nb O O O O O O Nb Nb O O O O Nb Nb O O O O O O Nb Nb O O O O Nb Nb O O O O O O Nb Nb O O O O Nb Nb O O O O O O Nb Nb O O O O Nb Nb O O O O O O Nb Nb O O O O Nb Nb O O O O O O Nb Nb O O O O Nb Nb O O O O O O Nb Nb O O O O Nb Nb O O O O O O Nb Nb O O O O Nb Nb O O O O O O Nb Nb O O Ba Ba Zn N N Ba Ba Zn N N Ba Ba Zn N N Ba Ba Zn N N Ba Ba Zn N N Ba Ba Zn N N Ba Ba Zn N N Ba Ba Zn N N Ba Ba Zn N N Ba Ba Zn N N Ba Ba Zn N N Ba Ba Zn N N Ba Ba Zn N N Ba Ba Zn N N Ba Ba Zn N N Ba Ba Zn N N", "substrate_atoms": 126, "positions_from_the_learned_potential_A": [[-4.73, 10.67, 7.21], [-0.14, 7.89, 7.21], [-3.79, 9.08, 8.01], [-1.09, 6.31, 8.01], [-2.54, 7.67, 7.99], [-7.2, 4.9, 7.99], [-0.51, 6.41, 9.8], [-4.36, 9.19, 9.8], [-2.15, 8.32, 11.13], [-7.58, 5.55, 11.13], [-1.18, 6.86, 11.54], [-3.68, 9.64, 11.54], [-5.22, 4.97, 12.34], [-4.52, 7.74, 12.34], [-2.08, 6.69, 13.43], [-2.79, 9.46, 13.43], [-6.13, 4.81, 14.25], [-3.61, 7.58, 14.25], [-5.14, 3.34, 14.63], [-4.59, 6.12, 14.63], [-2.92, 8.04, 15.97], [-6.82, 5.27, 15.97], [-4.59, 9.97, 17.31], [-0.28, 7.2, 17.31], [-3.61, 8.51, 17.69], [-1.26, 5.74, 17.69], [-2.79, 6.63, 18.51], [-2.08, 9.4, 18.51], [-4.53, 8.33, 19.59], [-0.37, 5.54, 19.58], [-3.63, 6.47, 20.33], [-6.03, 3.75, 20.6], [-7.55, 4.99, 20.87], [-2.15, 7.79, 20.81], [-5.52, 4.05, 22.39], [-4.48, 7.07, 21.99], [-1.98, 6.78, 23.51], [-2.78, 8.95, 24.22], [-6.21, 4.61, 24.28], [-3.86, 7.3, 23.7], [-3.8, 2.48, 24.78], [-5.04, 10.78, 24.74], [0.14, 5.12, 7.21], [-5.01, 7.89, 7.21], [1.08, 3.54, 8.01], [-5.95, 6.31, 8.01], [-7.41, 7.67, 7.99], [2.54, 4.9, 7.99], [-5.38, 6.41, 9.8], [0.51, 3.64, 9.8], [-7.02, 8.32, 11.13], [2.15, 5.55, 11.13], [-6.05, 6.86, 11.54], [1.18, 4.09, 11.54], [-5.22, 10.52, 12.34], [0.35, 2.2, 12.34], [-6.95, 6.69, 13.43], [2.08, 3.91, 13.43], [3.61, 4.81, 14.25], [1.26, 2.03, 14.25], [-5.14, 8.89, 14.63], [0.28, 0.57, 14.63], [1.95, 2.5, 15.97], [2.92, 5.27, 15.97], [0.28, 4.43, 17.31], [-5.14, 7.2, 17.31], [1.26, 2.97, 17.69], [-6.13, 5.74, 17.69], [-7.65, 6.63, 18.51], [2.79, 3.86, 18.51], [0.28, 2.73, 19.58], [-5.17, 5.53, 19.65], [-8.59, 6.45, 20.55], [-6.08, 9.23, 20.32], [2.18, 5.08, 20.74], [-7.11, 7.83, 20.81], [-5.45, 9.61, 22.13], [0.55, 1.2, 22.25], [-7.28, 6.11, 24.29], [1.89, 3.16, 24.22], [3.43, 4.26, 23.74], [0.72, 1.62, 24.35], [-5.26, 8.21, 24.66], [-0.24, 5.1, 24.92], [-4.73, 5.12, 7.21], [-0.14, 2.35, 7.21], [-3.79, 3.54, 8.01], [-1.09, 0.77, 8.01], [-2.54, 2.12, 7.99], [-2.33, 4.9, 7.99], [-0.51, 0.87, 9.8], [-4.36, 3.64, 9.8], [-2.15, 2.78, 11.13], [-2.72, 5.55, 11.13], [-1.18, 1.32, 11.54], [-3.68, 4.09, 11.54], [-0.35, 4.97, 12.34], [0.35, 7.74, 12.34], [2.79, 6.69, 13.43], [-2.79, 3.91, 13.43], [-1.26, 4.81, 14.25], [1.26, 7.58, 14.25], [-0.28, 3.34, 14.63], [0.28, 6.12, 14.63], [-2.92, 2.5, 15.97], [-1.95, 5.27, 15.97], [-4.59, 4.43, 17.31], [-0.28, 1.66, 17.31], [-3.61, 2.97, 17.69], [3.61, 5.74, 17.69], [2.08, 6.63, 18.51], [-2.08, 3.86, 18.51], [-4.47, 2.8, 19.67], [4.51, 5.56, 19.63], [1.1, 6.46, 20.37], [-1.19, 3.64, 20.37], [-2.6, 5.07, 20.87], [-2.24, 2.3, 21.19], [-0.17, 4.15, 21.84], [0.46, 6.8, 22.2], [2.37, 5.77, 23.54], [-2.39, 4.12, 23.33], [-0.92, 5.28, 23.25], [-2.86, 2.16, 23.27], [-1.07, 2.22, 24.06], [-4.38, 5.64, 24.34], [1.13, 4.57, 46.55], [0.29, 0.79, 46.55], [-2.94, 2.68, 46.55], [-1.36, 3.62, 46.42], [-6.97, 7.3, 46.42], [-7.29, 7.37, 43.72], [-1.03, 3.53, 43.72], [3.14, 5.46, 43.81], [-0.1, 0.78, 43.82], [1.51, 4.6, 43.83], [1.22, 4.61, 40.87], [0.21, 0.75, 40.87], [-2.94, 2.69, 40.87], [-1.34, 3.6, 40.87], [-6.98, 7.33, 40.87], [-7.3, 7.38, 38.01], [-1.01, 3.52, 38.01], [3.15, 5.46, 38.01], [-0.12, 0.83, 38.01], [1.54, 4.56, 38.01], [1.22, 4.61, 35.15], [0.21, 0.75, 35.15], [-2.94, 2.69, 35.15], [-1.34, 3.6, 35.15], [-6.98, 7.33, 35.16], [-7.3, 7.38, 32.29], [-1.01, 3.52, 32.3], [3.15, 5.46, 32.29], [-0.12, 0.83, 32.29], [1.54, 4.56, 32.3], [1.27, 4.61, 29.38], [0.14, 0.79, 29.51], [-3.0, 2.64, 29.37], [-1.4, 3.52, 29.39], [-6.79, 7.31, 29.59], [-6.83, 7.77, 26.83], [-1.71, 3.53, 26.31], [4.02, 5.9, 26.6], [0.43, 1.76, 26.26], [3.3, 4.74, 27.76], [-6.17, 4.57, 46.55], [-2.14, 6.34, 46.55], [-5.38, 8.23, 46.55], [-3.8, 9.16, 46.42], [0.34, 7.3, 46.42], [0.02, 7.37, 43.72], [-3.46, 9.08, 43.72], [-4.16, 5.46, 43.81], [-2.54, 6.32, 43.82], [-5.79, 4.6, 43.83], [-6.09, 4.61, 40.87], [-2.22, 6.29, 40.87], [-5.37, 8.23, 40.87], [-3.77, 9.14, 40.87], [0.33, 7.33, 40.87], [-0.0, 7.38, 38.01], [-3.44, 9.06, 38.01], [-4.16, 5.46, 38.01], [-2.56, 6.37, 38.01], [-5.76, 4.56, 38.01], [-6.09, 4.61, 35.15], [-2.22, 6.29, 35.15], [-5.37, 8.23, 35.15], [-3.77, 9.14, 35.15], [0.33, 7.33, 35.16], [-0.0, 7.38, 32.29], [-3.44, 9.06, 32.3], [-4.16, 5.46, 32.29], [-2.56, 6.37, 32.29], [-5.76, 4.56, 32.3], [-6.04, 4.64, 29.5], [-2.27, 6.3, 29.52], [-5.26, 8.37, 29.59], [-3.6, 9.23, 29.61], [0.25, 7.33, 29.34], [-0.47, 7.18, 26.54], [-3.63, 9.14, 26.76], [-4.4, 5.46, 26.48], [-3.05, 6.52, 27.01], [-5.91, 4.37, 26.19]], "relaxed_positions_A": [[-4.73, 10.67, 7.21], [-0.14, 7.89, 7.21], [-3.79, 9.08, 8.01], [-1.09, 6.31, 8.01], [-2.54, 7.67, 7.99], [-7.2, 4.9, 7.99], [-0.51, 6.41, 9.8], [-4.36, 9.19, 9.8], [-2.15, 8.32, 11.13], [-7.58, 5.55, 11.13], [-1.18, 6.86, 11.54], [-3.68, 9.64, 11.54], [-5.22, 4.97, 12.34], [-4.52, 7.74, 12.34], [-2.08, 6.69, 13.43], [-2.79, 9.46, 13.43], [-6.13, 4.81, 14.25], [-3.61, 7.58, 14.25], [-5.14, 3.34, 14.63], [-4.59, 6.12, 14.63], [-2.92, 8.04, 15.97], [-6.82, 5.27, 15.97], [-4.59, 9.97, 17.31], [-0.28, 7.2, 17.31], [-3.61, 8.51, 17.69], [-1.26, 5.74, 17.69], [-2.79, 6.63, 18.51], [-2.08, 9.4, 18.51], [-4.53, 8.33, 19.59], [-0.37, 5.55, 19.57], [-3.63, 6.5, 20.37], [-6.01, 3.77, 20.61], [-7.55, 4.99, 20.87], [-2.13, 7.79, 20.79], [-5.49, 4.05, 22.36], [-4.4, 7.1, 22.05], [-1.94, 6.75, 23.53], [-2.71, 8.91, 24.3], [-6.18, 4.62, 24.33], [-3.82, 7.27, 23.81], [-3.88, 2.53, 24.7], [-5.05, 10.77, 24.73], [0.14, 5.12, 7.21], [-5.01, 7.89, 7.21], [1.08, 3.54, 8.01], [-5.95, 6.31, 8.01], [-7.41, 7.67, 7.99], [2.54, 4.9, 7.99], [-5.38, 6.41, 9.8], [0.51, 3.64, 9.8], [-7.02, 8.32, 11.13], [2.15, 5.55, 11.13], [-6.05, 6.86, 11.54], [1.18, 4.09, 11.54], [-5.22, 10.52, 12.34], [0.35, 2.2, 12.34], [-6.95, 6.69, 13.43], [2.08, 3.91, 13.43], [3.61, 4.81, 14.25], [1.26, 2.03, 14.25], [-5.14, 8.89, 14.63], [0.28, 0.57, 14.63], [1.95, 2.5, 15.97], [2.92, 5.27, 15.97], [0.28, 4.43, 17.31], [-5.14, 7.2, 17.31], [1.26, 2.97, 17.69], [-6.13, 5.74, 17.69], [-7.65, 6.63, 18.51], [2.79, 3.86, 18.51], [0.27, 2.73, 19.57], [-5.17, 5.55, 19.65], [-8.59, 6.46, 20.56], [-6.06, 9.23, 20.33], [2.19, 5.08, 20.73], [-7.1, 7.82, 20.8], [-5.46, 9.63, 22.12], [0.53, 1.23, 22.22], [-7.28, 6.1, 24.34], [1.89, 3.15, 24.24], [3.41, 4.26, 23.75], [0.71, 1.6, 24.43], [-5.25, 8.21, 24.66], [-0.2, 5.08, 24.97], [-4.73, 5.12, 7.21], [-0.14, 2.35, 7.21], [-3.79, 3.54, 8.01], [-1.09, 0.77, 8.01], [-2.54, 2.12, 7.99], [-2.33, 4.9, 7.99], [-0.51, 0.87, 9.8], [-4.36, 3.64, 9.8], [-2.15, 2.78, 11.13], [-2.72, 5.55, 11.13], [-1.18, 1.32, 11.54], [-3.68, 4.09, 11.54], [-0.35, 4.97, 12.34], [0.35, 7.74, 12.34], [2.79, 6.69, 13.43], [-2.79, 3.91, 13.43], [-1.26, 4.81, 14.25], [1.26, 7.58, 14.25], [-0.28, 3.34, 14.63], [0.28, 6.12, 14.63], [-2.92, 2.5, 15.97], [-1.95, 5.27, 15.97], [-4.59, 4.43, 17.31], [-0.28, 1.66, 17.31], [-3.61, 2.97, 17.69], [3.61, 5.74, 17.69], [2.08, 6.63, 18.51], [-2.08, 3.86, 18.51], [-4.46, 2.8, 19.65], [4.51, 5.56, 19.61], [1.1, 6.47, 20.38], [-1.17, 3.66, 20.38], [-2.61, 5.07, 20.85], [-2.24, 2.3, 21.17], [-0.14, 4.17, 21.83], [0.46, 6.8, 22.18], [2.37, 5.79, 23.53], [-2.3, 4.12, 23.33], [-0.83, 5.31, 23.29], [-2.83, 2.21, 23.27], [-1.09, 2.2, 24.13], [-4.35, 5.58, 24.33], [1.05, 4.61, 46.59], [0.22, 0.83, 46.6], [-3.02, 2.72, 46.59], [-1.44, 3.66, 46.46], [-7.04, 7.33, 46.46], [-7.36, 7.41, 43.76], [-1.1, 3.57, 43.77], [3.07, 5.49, 43.86], [-0.18, 0.82, 43.86], [1.44, 4.64, 43.87], [1.14, 4.65, 40.92], [0.13, 0.78, 40.92], [-3.02, 2.72, 40.92], [-1.42, 3.63, 40.91], [-7.05, 7.37, 40.92], [-7.38, 7.42, 38.06], [-1.08, 3.56, 38.06], [3.07, 5.49, 38.06], [-0.2, 0.86, 38.05], [1.47, 4.59, 38.06], [1.14, 4.65, 35.2], [0.13, 0.78, 35.2], [-3.02, 2.72, 35.2], [-1.42, 3.63, 35.2], [-7.05, 7.37, 35.2], [-7.38, 7.42, 32.34], [-1.08, 3.56, 32.34], [3.07, 5.49, 32.34], [-0.2, 0.86, 32.34], [1.47, 4.59, 32.34], [1.21, 4.67, 29.45], [0.07, 0.83, 29.5], [-3.07, 2.69, 29.38], [-1.45, 3.56, 29.32], [-6.86, 7.35, 29.6], [-6.83, 7.84, 26.86], [-1.74, 3.57, 26.36], [3.89, 5.96, 26.55], [0.43, 1.75, 26.3], [3.23, 4.79, 27.75], [-6.25, 4.61, 46.59], [-2.22, 6.37, 46.6], [-5.46, 8.26, 46.59], [-3.87, 9.2, 46.46], [0.26, 7.33, 46.46], [-0.06, 7.41, 43.76], [-3.54, 9.11, 43.77], [-4.24, 5.49, 43.86], [-2.61, 6.36, 43.86], [-5.87, 4.64, 43.87], [-6.16, 4.65, 40.92], [-2.3, 6.33, 40.92], [-5.45, 8.27, 40.92], [-3.85, 9.18, 40.91], [0.25, 7.37, 40.92], [-0.08, 7.42, 38.06], [-3.52, 9.1, 38.06], [-4.23, 5.49, 38.06], [-2.63, 6.41, 38.05], [-5.83, 4.59, 38.06], [-6.16, 4.65, 35.2], [-2.3, 6.33, 35.2], [-5.45, 8.27, 35.2], [-3.85, 9.18, 35.2], [0.25, 7.37, 35.2], [-0.08, 7.42, 32.34], [-3.52, 9.1, 32.34], [-4.23, 5.49, 32.34], [-2.63, 6.41, 32.34], [-5.83, 4.59, 32.34], [-6.09, 4.65, 29.56], [-2.37, 6.35, 29.53], [-5.31, 8.36, 29.63], [-3.66, 9.22, 29.62], [0.16, 7.39, 29.4], [-0.48, 7.22, 26.57], [-3.65, 9.26, 26.78], [-4.41, 5.54, 26.55], [-3.02, 6.63, 26.88], [-5.9, 4.42, 26.24]], "largest_force_eV_per_A": 0.073}, "notes_on_the_results": {"warnings": ["Alone, the slab of Nb₂O₅ has states deep in its gap, as a face that isn't fully reconstructed does. Its bare levels, the dipole and the work may therefore be far from a real surface's, and so may the line-up where the crystals hardly bond.", "In the slab of Ba₂ZnN₂, the elements' potentials have shifted from the bulk's by amounts that differ by 0.38 eV, and their mean places its edges.", "The joined cell has rearranged, moving an atom of O in Nb₂O₅ by 1.4 Å and an atom of N in Ba₂ZnN₂ by 2.1 Å, and another search could end elsewhere.", "The crystals have begun to react or mix, and the values include that. These atoms have lost at least half of their shortest bonds to their own crystal, and are bonded to the other: 2 O of Nb₂O₅ (from Nb to Ba)."]}, "run_times": ["structure search with the learned potential PET-MAD and D3 (206 atoms): 536 s on 16 vCPUs (AMD EPYC).", "r²SCAN+rVV10 potentials and edges of a bulk crystal in our DFT code, 2 runs (5 to 14 atoms): 5 to 8 s each on 16 vCPUs (AMD EPYC, Intel Xeon).", "HSE06 band edges of a bulk crystal in our DFT code, 2 runs (5 to 14 atoms): 9 to 19 s each on 16 vCPUs (Intel Xeon).", "r²SCAN+rVV10 relaxation of a slab in our DFT code, 3 runs (80 to 206 atoms): 90 to 670 s each on 16 vCPUs (AMD EPYC, Intel Xeon).", "r²SCAN+rVV10 single point of a slab in our DFT code, 3 runs (80 to 206 atoms): 72 to 406 s each on 16 vCPUs (AMD EPYC, Intel Xeon)."]}